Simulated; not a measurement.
{"property": "local vibrational modes of a defect", "host": "wurtzite ZnO", "formula": "ZnO", "defect": "N on a site of O paired with an interstitial Li", "symbol": "N_O–Li_i", "charge": "0", "space_group_of_the_host": "P6_3mc", "series": ["Local modes of N on a site of O paired with another defect, in wurtzite ZnO", "Local modes of N_O–Li_i in wurtzite ZnO, by charge", "Local modes of N_O–Li_i(0) across hosts"], "method": "Every value is calculated by DFT, and not measured, in the plane-wave PAW program VASP 6.6.1, and is in the meta-GGA r²SCAN unless it's under another method's name. The cell has 72 sites, on the lattice of r²SCAN in our DFT code, with one mean-value k-point, a cutoff of 500 eV and the PAW files Li_sv_GW, N_GW_new, O_GW_new and Zn_GW. Each run began with a rough one in PBEsol. The form and spin that it starts from were the lowest at this charge in HSE06, in a search of many sites, shapes and spins in our DFT code, on an earlier build, in which this charge is stable for some Fermi levels. That leaves out states whose carrier spreads into the host's bands. Such a search misses a lower form in about 4% of cases. r²SCAN relaxed that start, and moved each light atom (N#2 and Li#1) by ±0.02 Å along three axes. The other force constants began as the perfect supercell's in r²SCAN, with guessed springs for new bonds. Those that a local mode needs were then calculated, by further moves along it, until at least 95% of it lay along calculated moves. That analysis is by our own code. To compare methods, the screened hybrid HSE06 and the GGAs PBEsol and RPBE were each set to relax the defect in that cell, and to move it there along the highest of those modes, up to three (only the highest of a degenerate set), allowing for a small change in their shape. All keep that one lattice. Each method's own would change its values. There is no dispersion term, spin–orbit coupling, temperature or zero-point expansion of the lattice.", "lab_check": "For modes of heavier atoms, r²SCAN passed a check against 45 measured lines in semiconductors, with none in an oxide. It found no mode for one. Its harmonic values of the rest were 2.0% off on average and 9% at worst, and its changes between defects in one host were 8% off, with the right sign in 269 of the 270 that were over 3%. HSE06 was about 2% off, and PBEsol and RPBE 3 to 4% too low. Over both H and heavier atoms, 45 isotope shifts were 4.6% off. Most of the measured lines were read in abstracts, reviews and tables, and no mode in a gap of the host's bands was among them.", "known_error": "In 95 defects in oxides, nitrides and other crystals with wide gaps, a cell of about twice this size changed local modes by 0.5% on average and 2.6% at most, but for one that relaxed otherwise. A 2×2×2 k-mesh changed those of about 120 defects by 0.2% on average and 3% at most. Harder PAW files at 950 eV changed 115 defects' modes by 0.5% on average and 7% at most. Moving every atom changed three defects' by at most 0.2%. A mode near a band's edge can count as local in one cell and not in another, and one can be missed if it's weakly localised, above all in a gap, or if it lies mostly on a displaced neighbour. Under 1,000 cm⁻¹ HSE06's values, which come from its forces, are now and then rough. ", "definitions": "A local mode here lies outside the perfect crystal's phonon bands (over 1% above their top, or in a gap and 2.5% clear of them), and has at least 30% of its kinetic energy on the light atoms and their neighbours. The defect's other atoms may have modes of their own, which are given apart, and only where they were calculated and lie over 2% above the bands. The point group is that of the atoms within about 3 Å of the defect, to 0.05 Å. Modes that it makes degenerate are given as one, at their mean, since the cell's shape and its k-points can split them, and can lower the point group too. Wavenumbers are harmonic unless they're called anharmonic, and are for each element's commonest isotope. Whether a mode shows in infrared absorption or Raman scattering isn't calculated. A light atom's force constants and own wavenumbers are with every other atom held, along its three principal axes, and aren't lines of a spectrum. Its quartiles are those of the wavenumbers among which its kinetic energy along that axis is shared once all atoms move. Inside the host's bands these are rough, since they rest mostly on the perfect crystal's force constants, and are no sharp lines. A small v is a vacancy.", "structure_in_r²SCAN": {"shape": "One Li lies between the sites, with 2 O at 1.91 Å, 1 N at 1.94 Å and 6 Zn at 2.39 to 2.42 Å. One N lies on a 4-fold site of O, with 1 Li at 1.94 Å and 4 Zn at 1.94 to 1.95 Å. Those two atoms are 1.94 Å apart.", "point_group": "Cs", "atoms_Å": {"Li#1": "0.000 0.000 0.000", "N#2": "-0.003 -1.819 0.681", "O#3": "1.551 0.895 0.662", "O#4": "-1.552 0.898 0.662", "Zn#5": "-0.010 -3.650 1.308", "Zn#6": "1.640 -1.081 1.409", "Zn#7": "-1.650 -1.083 1.402", "Zn#8": "-0.005 -2.034 -1.262", "Zn#9": "1.737 0.963 -1.367", "Zn#10": "-1.739 0.965 -1.366", "Zn#11": "0.000 1.954 1.420", "O#12": "-0.001 1.798 -1.854"}, "largest_force_left_eV/Å": 0.009}, "electrons_in_r²SCAN": {"net_spin_μB": 0, "least_gap_within_one_spin_at_the_k_point_eV": 2.04, "energies_of_other_net_spins_above_it_unrelaxed_eV": {"2 μB": 2.12}}, "top_of_the_host's_phonon_bands_in_r²SCAN": "584 cm⁻¹, from the force constants of a perfect cell of 140 sites. Those lack the long-range field of the longest longitudinal optical waves, which may lie higher, or in a gap. Without that field a gap among the optical bands can also close, and a mode in it then isn't listed.", "local_modes": [{"r²SCAN_wavenumber_cm⁻¹": 667, "degeneracy": 1, "lies": "14% above the host's phonon bands", "motion": "It's shared by Li#1 and N#2.", "shares_of_its_kinetic_energy": {"N#2": 0.61, "Li#1": 0.28, "Zn#5": 0.02}, "moves_for_a_longest_of_1": {"Li#1": "0.00 0.95 -0.17", "N#2": "-0.03 -0.96 0.27", "Zn#5": "0.00 0.09 -0.03", "O#12": "-0.01 0.05 -0.07"}, "changes_of_bonds_with_those_moves": {"N#2–Zn#5": -1.09, "Li#1–N#2": 1.94, "N#2–Zn#6": 0.33, "N#2–Zn#7": 0.28, "N#2–Zn#8": 0.2, "Li#1–O#3": -0.37, "Li#1–O#4": -0.37, "Li#1–Zn#8": 0.75, "Li#1–Zn#9": -0.5, "Li#1–Zn#10": -0.49, "Li#1–Zn#11": -0.7, "Li#1–Zn#6": 0.54, "Li#1–Zn#7": 0.55}, "direction_of_N#2's_move": "74° from the c axis", "isotopes_in_r²SCAN": [{"change": "¹⁵N in place of ¹⁴N at N#2", "wavenumber_cm⁻¹": 654, "shift_cm⁻¹": -13.1}, {"change": "⁶Li in place of ⁷Li at Li#1", "wavenumber_cm⁻¹": 686, "shift_cm⁻¹": 18.8}], "by_method_cm⁻¹": {"r²SCAN": 667, "HSE06": 686, "PBEsol": 654, "RPBE": 660}, "methods'_range_as_%_of_their_mean": 4.9}, {"r²SCAN_wavenumber_cm⁻¹": 629, "degeneracy": 1, "lies": "8% above the host's phonon bands", "shares_of_its_kinetic_energy": {"N#2": 0.77, "Li#1": 0.04, "Zn#6": 0.03, "Zn#7": 0.03}, "moves_for_a_longest_of_1": {"Li#1": "0.30 -0.03 0.00", "N#2": "-1.00 0.00 -0.05", "O#3": "-0.05 0.06 -0.01", "O#4": "-0.06 -0.06 0.01", "Zn#6": "0.07 0.04 0.03", "Zn#7": "0.07 -0.04 -0.03", "O#12": "-0.05 -0.01 0.00"}, "changes_of_bonds_with_those_moves": {"N#2–Zn#6": 0.95, "N#2–Zn#7": -0.91, "Li#1–O#3": -0.25, "Li#1–O#4": 0.28, "Li#1–Zn#9": -0.22, "Li#1–Zn#10": 0.25, "Li#1–Zn#6": -0.17, "Li#1–Zn#7": 0.14}, "direction_of_N#2's_move": "87° from the c axis", "isotopes_in_r²SCAN": [{"change": "¹⁵N in place of ¹⁴N at N#2", "wavenumber_cm⁻¹": 613, "shift_cm⁻¹": -15.4}, {"change": "⁶Li in place of ⁷Li at Li#1", "wavenumber_cm⁻¹": 633, "shift_cm⁻¹": 4.6}], "by_method_cm⁻¹": {"r²SCAN": 629, "HSE06": 640, "PBEsol": 609, "RPBE": 622}, "methods'_range_as_%_of_their_mean": 5.1}, {"r²SCAN_wavenumber_cm⁻¹": 610, "degeneracy": 1, "lies": "5% above the host's phonon bands, but so near them that the longest longitudinal optical waves, which the cell lacks, may reach it", "motion": "It mainly stretches Zn#8–N#2.", "shares_of_its_kinetic_energy": {"N#2": 0.77, "Zn#8": 0.03}, "moves_for_a_longest_of_1": {"Li#1": "0.02 -0.06 -0.16", "N#2": "-0.04 0.25 0.97", "O#3": "0.00 0.00 0.07", "O#4": "0.00 -0.01 0.07", "Zn#7": "0.05 -0.02 -0.02", "Zn#8": "0.00 -0.01 -0.09"}, "changes_of_bonds_with_those_moves": {"Li#1–N#2": 0.1, "N#2–Zn#6": -0.47, "N#2–Zn#7": -0.55, "N#2–Zn#8": 1.08, "Li#1–O#4": 0.12, "Li#1–Zn#11": 0.14}, "direction_of_N#2's_move": "15° from the c axis", "isotopes_in_r²SCAN": [{"change": "¹⁵N in place of ¹⁴N at N#2", "wavenumber_cm⁻¹": 595, "shift_cm⁻¹": -15.2}], "by_method_cm⁻¹": {"r²SCAN": 610, "HSE06": 621, "PBEsol": 591, "RPBE": 608}, "methods'_range_as_%_of_their_mean": 5.0}, {"r²SCAN_wavenumber_cm⁻¹": 595, "degeneracy": 1, "lies": "2% above the host's phonon bands, but so near them that the longest longitudinal optical waves, which the cell lacks, may reach it", "shares_of_its_kinetic_energy": {"Li#1": 0.36, "O#4": 0.13, "O#3": 0.12, "N#2": 0.04}, "moves_for_a_longest_of_1": {"Li#1": "1.00 -0.04 -0.01", "N#2": "0.24 -0.03 0.01", "O#3": "-0.33 -0.16 -0.07", "O#4": "-0.35 0.19 0.08", "Zn#10": "-0.02 0.02 -0.04", "O#12": "-0.15 0.01 0.00"}, "changes_of_bonds_with_those_moves": {"N#2–Zn#6": -0.23, "N#2–Zn#7": 0.24, "Li#1–O#3": -1.16, "Li#1–O#4": 1.23, "Li#1–Zn#9": -0.76, "Li#1–Zn#10": 0.78, "Li#1–Zn#6": -0.73, "Li#1–Zn#7": 0.72}, "direction_of_Li#1's_move": "89° from the c axis", "isotopes_in_r²SCAN": [{"change": "¹⁵N in place of ¹⁴N at N#2", "wavenumber_cm⁻¹": 593, "shift_cm⁻¹": -1.5}, {"change": "⁶Li in place of ⁷Li at Li#1", "wavenumber_cm⁻¹": 614, "shift_cm⁻¹": 18.5}]}, {"r²SCAN_wavenumber_cm⁻¹": 357, "degeneracy": 1, "lies": "in the gap between the host's phonon bands, from 269 to 379 cm⁻¹", "motion": "It's mostly a motion of other atoms, with under a tenth of its kinetic energy on N#2 and Li#1.", "shares_of_its_kinetic_energy": {"O#3": 0.59, "O#4": 0.21, "O#12": 0.03, "Zn#9": 0.02}, "moves_for_a_longest_of_1": {"Li#1": "-0.12 0.01 -0.01", "N#2": "0.11 0.04 0.00", "O#3": "-0.30 0.79 -0.53", "O#4": "-0.25 -0.48 0.23", "Zn#6": "0.02 -0.06 0.05", "Zn#9": "0.02 -0.04 0.08", "Zn#11": "0.08 -0.03 0.01", "O#12": "-0.17 0.06 -0.13"}, "changes_of_bonds_with_those_moves": {"Li#1–Zn#6": 0.16}, "isotopes_in_r²SCAN": [{"change": "¹⁸O in place of ¹⁶O at O#3", "wavenumber_cm⁻¹": 342, "shift_cm⁻¹": -15.5}]}, {"r²SCAN_wavenumber_cm⁻¹": 354, "degeneracy": 1, "lies": "in the gap between the host's phonon bands, from 269 to 379 cm⁻¹", "motion": "It's mostly a motion of other atoms, with under a tenth of its kinetic energy on N#2 and Li#1.", "shares_of_its_kinetic_energy": {"O#4": 0.5, "O#3": 0.11, "O#12": 0.1, "Zn#10": 0.03, "Zn#11": 0.02}, "moves_for_a_longest_of_1": {"Li#1": "0.04 0.05 -0.05", "N#2": "-0.04 0.12 0.01", "O#3": "0.02 0.30 -0.37", "O#4": "0.19 0.76 -0.63", "Zn#5": "0.00 -0.05 0.03", "Zn#7": "-0.03 -0.06 0.06", "Zn#9": "-0.01 -0.03 0.08", "Zn#10": "-0.01 -0.05 0.11", "Zn#11": "-0.03 -0.10 0.03", "O#12": "0.06 0.16 -0.40"}, "changes_of_bonds_with_those_moves": {"N#2–Zn#5": 0.17, "Li#1–Zn#9": -0.14, "Li#1–Zn#7": 0.17}, "isotopes_in_r²SCAN": [{"change": "¹⁸O in place of ¹⁶O at O#4", "wavenumber_cm⁻¹": 340, "shift_cm⁻¹": -13.9}]}], "light_atoms_in_r²SCAN": [{"atom": "N#2", "neighbours_Å": {"Zn#5": 1.935, "Li#1": 1.942, "Zn#6": 1.942, "Zn#7": 1.943, "Zn#8": 1.954}, "principal_axes": [{"axis": "-0.08 -0.97 0.23", "force_constant_eV/Å²": 18.5, "own_wavenumber_cm⁻¹": 599, "quartiles_cm⁻¹": [540, 670, 670]}, {"axis": "-1.00 0.07 -0.07", "force_constant_eV/Å²": 17.8, "own_wavenumber_cm⁻¹": 588, "quartiles_cm⁻¹": [630, 630, 630]}, {"axis": "-0.05 0.24 0.97", "force_constant_eV/Å²": 16.6, "own_wavenumber_cm⁻¹": 568, "quartiles_cm⁻¹": [610, 610, 610]}]}, {"atom": "Li#1", "neighbours_Å": {"O#3": 1.909, "O#4": 1.912, "N#2": 1.942, "Zn#8": 2.394, "Zn#9": 2.411, "Zn#10": 2.413, "Zn#11": 2.416, "Zn#6": 2.417, "Zn#7": 2.421}, "principal_axes": [{"axis": "0.01 -1.00 0.06", "force_constant_eV/Å²": 8.01, "own_wavenumber_cm⁻¹": 557, "quartiles_cm⁻¹": [500, 560, 670]}, {"axis": "-1.00 -0.01 0.00", "force_constant_eV/Å²": 6.92, "own_wavenumber_cm⁻¹": 518, "quartiles_cm⁻¹": [440, 530, 600]}, {"axis": "0.00 0.06 1.00", "force_constant_eV/Å²": 4.28, "own_wavenumber_cm⁻¹": 407, "quartiles_cm⁻¹": [400, 410, 420]}]}], "bonds_by_method_Å": {"mean from N#2 to Zn#5, Zn#6, Zn#7 and Zn#8": {"r²SCAN": 1.944, "HSE06": 1.945, "PBEsol": 1.94, "RPBE": 1.94}, "mean from Li#1 to O#3 and O#4": {"r²SCAN": 1.91, "HSE06": 1.903, "PBEsol": 1.914, "RPBE": 1.938}}, "host_crystal": {"primitive_cell_Å": ["3.2354 0.0000 0.0000", "-1.6177 2.8020 0.0000", "0.0000 0.0000 5.2115"], "supercell_matrices": {"72 sites": [[-1, -3, -1], [1, 3, -1], [3, 0, -1]]}}, "run_times": ["r²SCAN relaxation, force constants and local modes, in VASP, in the small cell (73 atoms): 9,018 s on 16 vCPUs (Intel Xeon).", "HSE06 relaxation and displacements, in VASP, in the small cell (73 atoms): 3,560 s on 32 vCPUs (AMD EPYC).", "PBEsol relaxation and displacements, in VASP, in the small cell (73 atoms): 703 s on 16 vCPUs (AMD EPYC).", "RPBE relaxation and displacements, in VASP, in the small cell (73 atoms): 945 s on 16 vCPUs (AMD EPYC).", "r²SCAN single point at another spin, in VASP, in the small cell (73 atoms): 245 s on 16 vCPUs (AMD EPYC)."]}